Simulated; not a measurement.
{"material": "P-31m PbSb₂O₆(10-11) on Fm-3m SnTe(110)", "family": "junctions of semiconductors and insulators", "design": {"substrate": "SnTe", "film": "PbSb2O6", "fit": 1}, "method": "One abrupt interface between two stoichiometric slabs in vacuum, at 0 K, with the film strained to the substrate. Indices are on the axes of each space group's standard setting. Each crystal was relaxed beforehand in r²SCAN+rVV10 in VASP. The learned potential PET-MAD ranked its faces and endings, and with D3 chose the arrangement, and but for magnetic metals and some other magnets set the film's thinning and inner displacements and each slab's far face, which DFT holds as they are. r²SCAN+rVV10 in our DFT code (PAW, 480 eV, dipole correction) relaxed up to 6 Å on each side of the interface, and the same atoms of each slab alone, for up to three pairs of endings. The values are those of the pair with the highest work of separation less the cost of its two cuts, which is the potential's less what the bare slabs gain in DFT. Band edges are those of the unstrained bulk crystals in HSE06, plus any spin–orbit shift, lined up by the atoms' potentials in each slab's middle, and followed to the interface along any field there. The spin–orbit shifts of SnTe and PbSb₂O₆ are HSE06's own, on that build. They're how far the whole zone's edges move, against the mean potential, when the coupling is turned on.", "check_against_measurements": {"summary": "The valence offsets were compared with published measurements on 103 pairs, whatever face was measured, and the conduction offsets on 40, many of them derived from measured gaps. They were 0.91 and 0.93 eV off (root mean square). Half of the valence offsets were within 0.38 eV, but 19 missed by over 1 eV, and the worst by 3.9 eV. Sorted afterwards, those with a face that is said to be made neutral by a partly filled plane, or with a warning of a field, did no better than predicting no change, and those with a gap of over 6 eV were about 1.2 eV off. The work and the dipole are unchecked. About a fifth of the library was added after this comparison: most of its magnets, ordered alloys and semimetals, every crystal of over 24 atoms, and those with Pr, Nd or a noble gas.", "properties": {"valence offset": {"bar": "missed, with a mean error in a change of 0.92 eV, against a bar of 0.35 and 1.76 for predicting no change", "least_change_taken_as_resolved": "0.95 eV"}, "conduction offset": {"bar": "missed, with a mean error in a change of 0.70 eV, against a bar of 0.35 and 1.42 for predicting no change", "least_change_taken_as_resolved": "0.95 eV"}}}, "known_limit": "Our DFT code often warns that a k-mesh, which is shifted off Γ, lacks the crystal's symmetry. For 107 bulk crystals with that warning, the HSE06 gaps were within 0.1 eV of VASP's. Its effect on the slabs is untested.", "warnings": ["Nothing tests how far the two crystals would react in time, or whether this interface could be grown. Other faces, endings or oxygen contents can give very different values."], "caution": "Some of these results are doubtful; see the notes after them.", "substrate": {"formula": "SnTe", "space_group": "Fm-3m", "lattice_lengths_A": [6.337, 6.337, 6.337], "face": "(110)", "cells_in_the_ending": 1, "outer_planes_before_relaxing": "SnTe, SnTe at 2.2 Å", "on_the_relaxed_bare_face": "each element's outermost atom lies at a depth of 0.0 Å for Te and 0.1 Å for Sn", "hse06_gap_eV": null, "r2scan_rvv10_gap_without_spin_orbit_coupling_eV": 0.06, "spin_orbit_coupling_included": true, "bare_ionisation_energy_eV": null, "bare_electron_affinity_eV": null}, "film": {"formula": "PbSb2O6", "space_group": "P-31m", "lattice_lengths_A": [5.313, 5.313, 5.35], "face": "(10-11)", "cells_in_the_ending": 1, "outer_planes_before_relaxing": "O₂, SbO at 0.7 Å, Pb at 1.1 Å, SbO at 1.6 Å", "on_the_relaxed_bare_face": "each element's outermost atom lies at a depth of 0.0 Å for O, 0.7 Å for Sb and 1.1 Å for Pb", "note": "The lattice lengths are the unstrained crystal's, and the bare levels the strained film's.", "hse06_gap_eV": 3.15, "r2scan_rvv10_gap_without_spin_orbit_coupling_eV": 2.53, "spin_orbit_coupling_included": true, "bare_ionisation_energy_eV": 7.34, "bare_electron_affinity_eV": 4.19}, "fit": "3 cells of PbSb₂O₆(10-11) on 4 of SnTe(110), with [2-1-1-3] along [1-1-2], in 113.6 Å² and 242 atoms; the film is strained by +3.7% and −2.6% in the plane and +0.1% along its normal", "values": {"valence_offset_eV": null, "conduction_offset_eV": null, "work_of_separation_J_per_m2": 0.66, "shortest_distance_across_A": 2.08, "interface_dipole_eV": 0.38, "alignment": null}, "standard_errors": {}, "definitions": {"valence_offset_eV": "The film's valence edge less the substrate's.", "conduction_offset_eV": "The film's conduction edge less the substrate's.", "work_of_separation_J_per_m2": "The energy to part the interface into two relaxed slabs, with the film still strained.", "shortest_distance_across_A": "The shortest distance between an atom of the substrate and one of the film.", "interface_dipole_eV": "How far joining raises the film's levels against the substrate's, from where a common vacuum level puts them."}, "search": ["the learned potential PET-MAD, with D3's dispersion, relaxed 32 placings, and has a work of separation of 0.69 J/m² for this one", "SnTe ends, before relaxing and in one cell of its face, in SnTe, SnTe at 2.2 Å", "PbSb₂O₆ ends, before relaxing and in one cell of its face, in O₂, SbO at 0.7 Å, Pb at 1.1 Å, SbO at 1.6 Å"], "other_endings": [], "bonding": "shortest distance across 2.08 Å (O–Sn, the film's atom first); contacts within 1.17 times their covalent radii and 0.7 Å of both atoms' shortest: O–Sn 3.5 per nm² at 2.08–2.37 Å, Sb–Te 0.9 per nm² at 2.83 Å", "structure": {"cell_A": [[4.481, 6.337, 0.0], [-13.443, 6.337, 0.0], [0.0, 0.0, 56.0]], "symbols": "Sn Te Sn Te Sn Te Sn Te Sn Te Sn Te Sn Te Sn Te Sn Te Sn Te Sn Te Sn Te Sn Te Sn Te Sn Te Sn Te Sn Te Sn Te Sn Te Sn Te Sn Te Sn Te Sn Te Sn Te Sn Te Sn Te Sn Te Sn Te Sn Te Sn Te Sn Te Sn Te Sn Te Sn Te Sn Te Sn Te Sn Te Sn Te Sn Te Sn Te O O Sb O Pb O Sb O O O O Sb O Pb O Sb O O O O Sb O Pb O Sb O O O O Sb O Pb O Sb O O O O Sb O Pb O Sb O O O O Sb O Pb O Sb O O O O Sb O Pb O Sb O O O O Sb O Pb O Sb O O O O Sb O Pb O Sb O O O O Sb O Pb O Sb O O O O Sb O Pb O Sb O O O O Sb O Pb O Sb O O O O Sb O Pb O Sb O O O O Sb O Pb O Sb O O O O Sb O Pb O Sb O O O O Sb O Pb O Sb O O O O Sb O Pb O Sb O O O O Sb O Pb O Sb O O", "substrate_atoms": 80, "positions_from_the_learned_potential_A": [[-6.72, 9.67, 7.0], [-11.21, 6.26, 6.9], [-8.96, 6.33, 8.93], [-4.48, 9.46, 9.01], [-6.72, 9.51, 11.39], [-6.72, 6.34, 11.39], [-8.96, 12.67, 13.63], [-8.96, 9.51, 13.63], [-6.72, 9.51, 15.87], [-6.72, 6.34, 15.87], [-8.96, 6.34, 18.11], [-8.96, 9.51, 18.11], [-6.72, 9.51, 20.35], [-11.2, 6.34, 20.35], [-8.9, 6.33, 22.63], [-8.92, 9.49, 22.51], [-6.75, 9.32, 25.23], [-6.81, 6.27, 24.77], [-9.57, 6.57, 27.32], [-9.11, 9.46, 27.11], [-6.72, 3.33, 7.0], [-6.73, 6.26, 6.9], [-4.48, 6.33, 8.93], [-4.48, 3.12, 9.01], [-2.24, 9.51, 11.39], [-2.24, 6.34, 11.39], [-8.96, 6.34, 13.63], [-4.48, 9.51, 13.63], [-6.72, 3.17, 15.87], [-2.24, 6.34, 15.87], [-4.48, 6.34, 18.11], [-4.48, 9.51, 18.11], [-2.24, 9.51, 20.35], [-6.72, 6.34, 20.35], [-4.49, 6.38, 22.72], [-4.5, 9.49, 22.49], [-6.61, 3.14, 24.94], [-2.16, 6.32, 24.84], [-5.68, 6.14, 28.25], [-4.33, 8.6, 27.11], [2.24, 3.33, 7.0], [2.24, 6.26, 6.9], [-8.96, 12.67, 8.93], [-8.96, 9.46, 9.01], [-11.2, 9.51, 11.39], [-11.2, 6.34, 11.39], [0.0, 6.34, 13.63], [0.0, 3.17, 13.63], [2.24, 3.17, 15.87], [-11.2, 6.34, 15.87], [0.0, 0.0, 18.11], [-0.0, 3.17, 18.11], [2.24, 3.17, 20.35], [2.24, 6.34, 20.35], [4.41, 6.35, 22.56], [0.01, 3.16, 22.48], [-11.13, 9.59, 24.88], [-11.24, 6.38, 24.84], [0.0, 0.49, 27.01], [0.07, 3.36, 26.8], [-2.24, 3.33, 7.0], [-2.24, 6.26, 6.9], [0.0, 6.33, 8.93], [-0.0, 3.12, 9.01], [-2.24, 3.17, 11.39], [2.24, 6.34, 11.39], [-4.48, 6.34, 13.63], [-4.48, 3.17, 13.63], [-2.24, 3.17, 15.87], [2.24, 6.34, 15.87], [0.0, 6.34, 18.11], [-4.48, 3.17, 18.11], [-2.24, 3.17, 20.35], [-2.24, 6.34, 20.35], [-0.06, 6.35, 22.67], [-4.54, 3.15, 22.53], [-2.21, 3.26, 24.87], [2.27, 6.35, 24.66], [0.09, 6.73, 27.31], [-4.45, 3.33, 26.95], [-7.76, 11.39, 49.1], [2.81, 4.37, 48.94], [-6.48, 7.84, 48.37], [-5.64, 9.64, 48.38], [-7.39, 4.28, 48.02], [-7.96, 8.92, 47.56], [-6.99, 10.71, 47.43], [-10.3, 5.94, 47.02], [-8.71, 11.43, 46.68], [-8.02, 4.77, 45.71], [-6.4, 10.26, 45.55], [-9.78, 5.53, 45.14], [-5.92, 3.08, 44.83], [-6.33, 7.99, 44.47], [-3.8, 8.58, 44.21], [-7.41, 4.02, 43.92], [-9.25, 9.84, 43.51], [-9.16, 4.77, 43.37], [-6.98, 8.69, 42.18], [-6.89, 3.62, 42.04], [-8.73, 9.44, 41.62], [-7.86, 11.22, 41.34], [-9.79, 5.51, 41.03], [-10.22, 10.37, 40.72], [-6.36, 7.93, 40.43], [-5.22, 9.52, 40.02], [-8.12, 8.68, 39.88], [-2.94, 8.37, 38.69], [-5.84, 7.53, 38.55], [-4.7, 9.12, 38.13], [-8.3, 4.57, 37.85], [-8.74, 9.42, 37.54], [-6.19, 10.06, 37.23], [-9.8, 5.5, 36.94], [-5.67, 2.87, 36.53], [-4.08, 8.36, 36.39], [-9.36, 10.17, 35.2], [-9.28, 5.1, 35.06], [-8.13, 6.69, 34.64], [-7.25, 8.46, 34.38], [-4.69, 9.09, 34.09], [-6.62, 3.42, 33.73], [-8.73, 9.4, 33.47], [-7.57, 10.96, 33.07], [-10.49, 10.2, 32.86], [-5.26, 9.79, 31.73], [-8.21, 8.94, 31.62], [-7.02, 10.47, 31.2], [-3.23, 8.13, 30.74], [-8.23, 6.48, 30.73], [-8.63, 11.39, 30.39], [-4.57, 9.3, 29.87], [-7.87, 4.46, 29.75], [-6.4, 9.99, 29.41], [-1.79, 2.94, 49.1], [-4.66, 2.26, 48.94], [3.97, 5.72, 48.37], [0.34, 1.19, 48.38], [-10.38, 8.51, 48.02], [2.5, 6.81, 47.56], [-1.02, 2.26, 47.43], [0.15, 3.83, 47.02], [-2.74, 2.98, 46.68], [-11.0, 8.99, 45.71], [-0.43, 1.81, 45.55], [0.67, 3.42, 45.14], [-8.9, 7.3, 44.83], [4.12, 5.88, 44.47], [-11.27, 6.46, 44.21], [-10.4, 8.25, 43.92], [1.2, 7.73, 43.51], [1.29, 2.66, 43.37], [3.48, 6.57, 42.18], [-9.88, 7.84, 42.04], [1.73, 7.32, 41.62], [-1.88, 2.77, 41.34], [0.67, 3.4, 41.03], [0.23, 8.26, 40.72], [4.09, 5.82, 40.43], [0.75, 1.07, 40.02], [2.34, 6.57, 39.88], [-10.41, 6.26, 38.69], [-8.83, 11.75, 38.55], [-12.16, 7.01, 38.13], [-11.29, 8.79, 37.85], [1.72, 7.31, 37.54], [-0.22, 1.61, 37.23], [0.66, 3.39, 36.94], [-8.65, 7.1, 36.53], [-11.55, 6.25, 36.39], [-3.39, 1.72, 35.2], [1.18, 2.99, 35.06], [2.33, 4.58, 34.64], [3.21, 6.36, 34.39], [-12.16, 6.97, 34.14], [-9.64, 7.63, 33.74], [1.73, 7.31, 33.47], [-1.61, 2.53, 33.01], [-0.02, 8.05, 32.87], [0.69, 1.55, 31.65], [2.32, 6.8, 31.62], [-1.16, 2.2, 31.09], [-10.74, 6.03, 31.0], [2.2, 4.65, 30.78], [-2.73, 2.95, 30.27], [-12.32, 6.79, 30.11], [-11.54, 7.02, 28.36], [-0.57, 1.2, 29.42], [-4.78, 7.17, 49.1], [-7.65, 6.48, 48.94], [-3.5, 3.61, 48.37], [-2.65, 5.42, 48.38], [0.08, 6.39, 48.02], [-4.97, 4.7, 47.56], [-4.01, 6.48, 47.43], [-2.84, 8.05, 47.02], [-5.73, 7.2, 46.68], [-0.55, 6.88, 45.71], [-3.42, 6.04, 45.55], [-2.31, 7.64, 45.14], [1.55, 5.19, 44.83], [-3.35, 3.77, 44.47], [-0.82, 4.35, 44.21], [0.06, 6.13, 43.92], [-6.27, 5.62, 43.51], [-1.69, 6.88, 43.37], [-3.99, 4.46, 42.18], [0.58, 5.73, 42.04], [-5.74, 5.21, 41.62], [-4.87, 6.99, 41.34], [-2.32, 7.63, 41.03], [-7.24, 6.15, 40.72], [-3.38, 3.71, 40.43], [-2.23, 5.3, 40.02], [-5.13, 4.46, 39.88], [0.04, 4.14, 38.69], [-2.85, 3.3, 38.55], [-1.71, 4.89, 38.13], [-0.83, 6.68, 37.85], [-5.75, 5.2, 37.54], [-3.2, 5.83, 37.23], [-2.33, 7.61, 36.94], [1.8, 4.98, 36.53], [-1.09, 4.14, 36.39], [-6.38, 5.94, 35.2], [-1.81, 7.21, 35.06], [-5.14, 2.47, 34.64], [-4.24, 4.24, 34.37], [-1.75, 4.91, 34.03], [0.85, 5.51, 33.69], [-5.72, 5.2, 33.46], [-4.55, 6.78, 33.02], [-7.51, 5.95, 32.88], [-2.34, 5.61, 31.36], [-5.25, 4.8, 31.59], [-4.11, 6.39, 31.1], [-0.27, 3.92, 30.72], [-0.62, 8.73, 30.56], [-5.66, 7.36, 30.19], [-1.75, 4.86, 29.55], [-0.45, 6.62, 29.28], [-3.95, 5.61, 29.28]], "relaxed_positions_A": [[-6.72, 9.67, 7.0], [-11.21, 6.26, 6.9], [-8.96, 6.33, 8.93], [-4.48, 9.46, 9.01], [-6.72, 9.51, 11.39], [-6.72, 6.34, 11.39], [-8.96, 12.67, 13.63], [-8.96, 9.51, 13.63], [-6.72, 9.51, 15.87], [-6.72, 6.34, 15.87], [-8.96, 6.34, 18.11], [-8.96, 9.51, 18.11], [-6.72, 9.51, 20.35], [-11.2, 6.34, 20.35], [-8.89, 6.34, 22.62], [-8.88, 9.49, 22.53], [-6.84, 9.36, 25.11], [-6.79, 6.28, 24.75], [-9.64, 6.59, 27.36], [-9.11, 9.46, 27.08], [-6.72, 3.33, 7.0], [-6.73, 6.26, 6.9], [-4.48, 6.33, 8.93], [-4.48, 3.12, 9.01], [-2.24, 9.51, 11.39], [-2.24, 6.34, 11.39], [-8.96, 6.34, 13.63], [-4.48, 9.51, 13.63], [-6.72, 3.17, 15.87], [-2.24, 6.34, 15.87], [-4.48, 6.34, 18.11], [-4.48, 9.51, 18.11], [-2.24, 9.51, 20.35], [-6.72, 6.34, 20.35], [-4.51, 6.41, 22.74], [-4.5, 9.49, 22.54], [-6.56, 3.15, 24.88], [-2.17, 6.34, 24.89], [-5.61, 6.15, 28.17], [-4.36, 8.66, 27.12], [2.24, 3.33, 7.0], [2.24, 6.26, 6.9], [-8.96, 12.67, 8.93], [-8.96, 9.46, 9.01], [-11.2, 9.51, 11.39], [-11.2, 6.34, 11.39], [0.0, 6.34, 13.63], [0.0, 3.17, 13.63], [2.24, 3.17, 15.87], [-11.2, 6.34, 15.87], [0.0, 0.0, 18.11], [0.0, 3.17, 18.11], [2.24, 3.17, 20.35], [2.24, 6.34, 20.35], [4.39, 6.38, 22.55], [0.01, 3.17, 22.48], [-11.15, 9.61, 24.87], [-11.24, 6.3, 24.86], [-0.03, 0.43, 26.89], [0.09, 3.33, 26.82], [-2.24, 3.33, 7.0], [-2.24, 6.26, 6.9], [0.0, 6.33, 8.93], [-0.0, 3.12, 9.01], [-2.24, 3.17, 11.39], [2.24, 6.34, 11.39], [-4.48, 6.34, 13.63], [-4.48, 3.17, 13.63], [-2.24, 3.17, 15.87], [2.24, 6.34, 15.87], [0.0, 6.34, 18.11], [-4.48, 3.17, 18.11], [-2.24, 3.17, 20.35], [-2.24, 6.34, 20.35], [-0.1, 6.37, 22.69], [-4.53, 3.17, 22.55], [-2.18, 3.28, 24.89], [2.27, 6.35, 24.65], [0.09, 6.7, 27.34], [-4.44, 3.3, 26.97], [-7.79, 11.4, 49.05], [2.78, 4.37, 48.88], [-6.51, 7.84, 48.32], [-5.66, 9.65, 48.33], [-7.42, 4.28, 47.96], [-7.99, 8.92, 47.51], [-7.02, 10.71, 47.37], [-10.33, 5.94, 46.97], [-8.74, 11.43, 46.62], [-8.04, 4.77, 45.66], [-6.43, 10.27, 45.5], [-9.81, 5.53, 45.08], [-5.95, 3.08, 44.77], [-6.36, 8.0, 44.41], [-3.83, 8.58, 44.16], [-7.44, 4.02, 43.87], [-9.28, 9.84, 43.46], [-9.19, 4.77, 43.32], [-7.01, 8.69, 42.13], [-6.92, 3.62, 41.99], [-8.76, 9.44, 41.57], [-7.89, 11.22, 41.29], [-9.82, 5.52, 40.98], [-10.25, 10.38, 40.67], [-6.39, 7.93, 40.38], [-5.25, 9.53, 39.97], [-8.15, 8.68, 39.83], [-2.97, 8.37, 38.64], [-5.87, 7.53, 38.5], [-4.73, 9.12, 38.08], [-8.33, 4.57, 37.8], [-8.77, 9.42, 37.48], [-6.22, 10.06, 37.17], [-9.83, 5.5, 36.89], [-5.7, 2.87, 36.47], [-4.11, 8.37, 36.34], [-9.39, 10.17, 35.15], [-9.31, 5.1, 35.0], [-8.16, 6.69, 34.59], [-7.29, 8.46, 34.34], [-4.71, 9.1, 33.98], [-6.65, 3.42, 33.69], [-8.77, 9.4, 33.43], [-7.62, 10.97, 33.05], [-10.53, 10.2, 32.82], [-5.32, 9.81, 31.72], [-8.25, 8.97, 31.58], [-7.07, 10.5, 31.17], [-3.27, 8.16, 30.81], [-8.24, 6.48, 30.63], [-8.67, 11.43, 30.38], [-4.61, 9.29, 29.87], [-7.88, 4.43, 29.8], [-6.42, 10.02, 29.41], [-1.82, 2.95, 49.05], [-4.69, 2.26, 48.88], [3.94, 5.73, 48.32], [0.31, 1.2, 48.33], [-10.41, 8.51, 47.96], [2.47, 6.81, 47.51], [-1.05, 2.26, 47.37], [0.12, 3.83, 46.97], [-2.77, 2.98, 46.62], [-11.03, 9.0, 45.66], [-0.46, 1.82, 45.5], [0.65, 3.42, 45.08], [-8.93, 7.3, 44.77], [4.09, 5.88, 44.41], [-11.3, 6.47, 44.16], [-10.43, 8.25, 43.87], [1.17, 7.73, 43.46], [1.26, 2.66, 43.32], [3.45, 6.58, 42.13], [-9.91, 7.85, 41.99], [1.7, 7.33, 41.57], [-1.91, 2.77, 41.29], [0.64, 3.4, 40.98], [0.2, 8.26, 40.67], [4.06, 5.82, 40.38], [0.73, 1.08, 39.97], [2.31, 6.57, 39.83], [-10.44, 6.26, 38.64], [-8.86, 11.76, 38.5], [-12.19, 7.01, 38.08], [-11.32, 8.79, 37.8], [1.69, 7.31, 37.48], [-0.24, 1.61, 37.17], [0.63, 3.39, 36.89], [-8.68, 7.1, 36.47], [-11.58, 6.25, 36.34], [-3.42, 1.72, 35.15], [1.15, 2.99, 35.0], [2.3, 4.58, 34.59], [3.16, 6.36, 34.35], [-12.18, 6.98, 34.02], [-9.67, 7.64, 33.7], [1.69, 7.31, 33.43], [-1.64, 2.53, 33.01], [-0.06, 8.05, 32.83], [0.67, 1.56, 31.65], [2.29, 6.82, 31.6], [-1.18, 2.23, 31.08], [-10.79, 6.06, 30.99], [2.16, 4.68, 30.73], [-2.76, 2.98, 30.31], [-12.35, 6.82, 30.07], [-11.55, 7.06, 28.36], [-0.61, 1.23, 29.44], [-4.81, 7.17, 49.05], [-7.68, 6.48, 48.88], [-3.53, 3.61, 48.32], [-2.68, 5.42, 48.33], [0.05, 6.4, 47.96], [-5.0, 4.7, 47.51], [-4.04, 6.48, 47.37], [-2.87, 8.05, 46.97], [-5.76, 7.2, 46.62], [-0.58, 6.88, 45.66], [-3.44, 6.04, 45.5], [-2.34, 7.64, 45.08], [1.52, 5.19, 44.77], [-3.38, 3.77, 44.41], [-0.84, 4.35, 44.16], [0.03, 6.14, 43.87], [-6.3, 5.62, 43.46], [-1.72, 6.89, 43.32], [-4.02, 4.46, 42.13], [0.55, 5.73, 41.99], [-5.77, 5.21, 41.57], [-4.9, 7.0, 41.29], [-2.35, 7.63, 40.98], [-7.27, 6.15, 40.67], [-3.41, 3.71, 40.38], [-2.26, 5.3, 39.97], [-5.16, 4.46, 39.83], [0.02, 4.15, 38.64], [-2.88, 3.31, 38.5], [-1.74, 4.9, 38.08], [-0.86, 6.68, 37.8], [-5.78, 5.2, 37.48], [-3.23, 5.83, 37.17], [-2.36, 7.62, 36.89], [1.77, 4.99, 36.47], [-1.12, 4.14, 36.34], [-6.41, 5.94, 35.15], [-1.84, 7.21, 35.0], [-5.17, 2.47, 34.59], [-4.28, 4.24, 34.32], [-1.78, 4.92, 33.86], [0.82, 5.51, 33.65], [-5.76, 5.2, 33.41], [-4.59, 6.78, 33.02], [-7.54, 5.95, 32.84], [-2.37, 5.61, 31.4], [-5.27, 4.83, 31.55], [-4.13, 6.42, 31.09], [-0.3, 3.96, 30.78], [-0.66, 8.78, 30.48], [-5.67, 7.39, 30.2], [-1.76, 4.89, 29.57], [-0.5, 6.63, 29.33], [-3.9, 5.69, 29.28]], "largest_force_eV_per_A": 0.06}, "notes_on_the_results": {"warnings": ["Over the whole zone, and with spin–orbit coupling, HSE06 leaves SnTe next to no gap, so it has no band edges to line up.", "The joined cell has next to no gap in r²SCAN, so the offsets depend on how the states there are filled.", "The joined cell has rearranged, moving an atom of Sn in SnTe by 1.6 Å and an atom of O in PbSb₂O₆ by 2.0 Å, and another search could end elsewhere.", "The comparison with measurements had no search of the whole zone, and took every spin–orbit shift from r²SCAN, so it doesn't test how the edges of PbSb₂O₆ are found here."], "why_null": "Values of hse06_gap_eV, bare_ionisation_energy_eV, bare_electron_affinity_eV, valence_offset_eV, conduction_offset_eV and alignment that aren't known to be sound are left out."}, "run_times": ["structure search with the learned potential PET-MAD and D3 (242 atoms): 1,412 s on 16 vCPUs (AMD EPYC).", "r²SCAN+rVV10 potentials and edges of a bulk crystal in our DFT code, 2 runs (2 to 9 atoms): 4 to 5 s each on 16 vCPUs (AMD EPYC).", "HSE06 band edges of a bulk crystal in our DFT code, 2 runs (2 to 9 atoms): 4 to 10 s each on 16 vCPUs (AMD EPYC).", "r²SCAN+rVV10 relaxation of a slab in our DFT code, 3 runs (80 to 242 atoms): 112 to 2,183 s each on 16 vCPUs (AMD EPYC, Intel Xeon).", "r²SCAN+rVV10 single point of a slab in our DFT code (242 atoms): 297 s on 60 vCPUs (AMD EPYC).", "r²SCAN+rVV10 single point of a slab in our DFT code, 2 runs (80 to 162 atoms): 72 to 131 s each on 16 vCPUs (AMD EPYC).", "HSE06 band edges of SnTe, at listed points and over the zone, in our DFT code (2 atoms): 7 s on 16 vCPUs (AMD EPYC).", "HSE06 band edges of SnTe over the zone, without and with spin–orbit coupling, each started from r²SCAN, in our DFT code (2 atoms): 16 s on 16 vCPUs (Intel Xeon).", "HSE06 band edges of PbSb₂O₆, at listed points and over the zone, in our DFT code (9 atoms): 12 s on 16 vCPUs (AMD EPYC).", "HSE06 band edges of PbSb₂O₆ over the zone, without and with spin–orbit coupling, each started from r²SCAN, in our DFT code (9 atoms): 55 s on 16 vCPUs (Intel Xeon)."]}